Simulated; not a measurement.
{"formula": "Ac2Rh", "space_group": "R-3m", "property": "orbital make-up of the electronic states", "method": {"name": "r²SCAN+rVV10, with Löwdin's projections of the states", "program": "our DFT code", "known_error": "In our tests on 61 crystals, our DFT code and VASP agreed within 0.05 eV on a centre and 1 point on a share nine times in ten, but another choice of orbitals often changes a share by 10 to 60% of itself, and typically moves a centre by 0.1 eV, or by 0.3 for an early metal's d and 0.7 for a metal's p."}, "notes": ["Our DFT code projects the states on free atoms' orbitals, made orthogonal by Löwdin's method, and our own script averages over energy, so counts and shares are approximate.", "A shell's centre is the mean energy of the middle 80% of its filled states, over all its element's atoms, and its marks are the means around their 10% and 90% points. Its count includes its share of the bonds, so a formally empty shell has one too.", "Energies are from the Fermi level, and states are counted down to −12 eV, or −17 for Ac 6d. A shell may have gaps between its marks, so its centre is a mean and needn't be a level. Weight in a distant band can pull a mark far out, and the centre too.", "Densities of states are of both spins, and are converged to about 5%, except beside narrow peaks and in dips. Those at the Fermi level are averaged over about 0.1 eV, so beside a steep edge they take in its tail.", "The rest of the states lies in shells that aren't named, such as most elements' outer s, or in no orbital, as between the atoms. Most metals' empty p shells aren't projected on, so their neighbours' counts and shares take in part of that weight.", "The d shell of Ac is wide enough to take in part of the neighbours' states, so its weight in the filled states and at the Fermi level can be too high.", "The f shell of Ac is empty in the free atom, so its count is mixed in from other states, and its weight in the filled states and at the Fermi level depends much on the projection.", "The values leave out spin–orbit coupling."], "caution": "The crystal's structure or ground state is in some doubt; see the notes after the results.", "values": {"filled_shells": {"Ac 6d": {"electrons_per_atom": 2.1, "centre_eV": -1.94, "lower_mark_eV": -4.7, "upper_mark_eV": -0.3}, "Ac 5f": {"electrons_per_atom": 0.3, "centre_eV": -2.08, "lower_mark_eV": -3.1, "upper_mark_eV": -0.3}, "Rh 4d": {"electrons_per_atom": 8.3, "centre_eV": -2.69, "lower_mark_eV": -3.2, "upper_mark_eV": -2.2}}, "states_at_the_fermi_level_per_eV_per_atom": 0.77, "mean_states_per_eV_per_atom_in_ranges_from_the_fermi_level": {"−1.5 to 0 eV": 0.54, "−0.3 to 0 eV": 0.79, "0 to 0.3 eV": 0.87, "0 to 1.5 eV": 1.21}, "shares_at_the_fermi_level_percent": {"Ac 6d": 70, "Ac 5f": 10, "Rh 4d": 4, "the rest": 17}, "states_at_the_fermi_level_per_eV_per_atom_of_its_element": {"Ac 6d": 0.81, "Ac 5f": 0.11, "Rh 4d": 0.096}}, "structure": {"cell": {"a": 4.347, "c": 19.846}, "sites": [["Ac", "6c", 0, 0, 0.254], ["Rh", "3a", 0, 0, 0]], "relaxed_in": "r²SCAN+rVV10", "starting_structure": "a guess, made by putting other elements into another crystal's structure, and relaxing or resizing it with learned potentials"}, "ground_state": {"method": "r²SCAN+rVV10", "program": "our DFT code", "energy_above_hull_meV_per_atom": 0, "magnetic_order": "ferromagnetic", "kind_of_order_is_decided_in_this_method": false}, "notes_on_the_results": {"notes": ["Within 1.5 eV of the Fermi level the density of states, per eV and atom and averaged over about 0.1 eV, is highest (1.97) at the upper end of that range. Within 1.5 eV of the Fermi level it is lowest (0.25) at −0.60 eV.", "The remaining notes are on the crystal's structure and ground state.", "Learned potentials relaxed some other structures of this formula and put them higher, and DFT didn't calculate them, so one may still be lower.", "The magnetic order is undecided, since the lowest states are too close to rank with confidence. DFT often gives a metal weak moments that the real one lacks, so this one's may not be real."]}, "run_times": {"this_property": ["Our DFT code, r²SCAN+rVV10 single point with density of states, 2 runs (3 atoms, 18×18×18 k-mesh for the density of states, spin-polarised): 62 s (10×10×10 k-mesh) and 80 s (15×15×15 k-mesh) on 16 vCPUs (Intel Xeon)."]}}